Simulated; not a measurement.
{"property": "energy of slip along a plane", "host": "TiSi2", "host_structure": "C54", "slip": "slip by 1/2[0 1 -1] on (0 1 1)", "series": ["The slip by 1/2[0 1 -1] on (0 1 1) in C54 crystals", "Slip in C54 TiSi2"], "definition": "It's the generalised stacking-fault energy: the excess over the perfect crystal, for each unit of area, as the crystal above a plane slips on that below. Its highest value is the unstable fault energy, and isn't a dislocation's Peierls barrier. On the straight path the atoms and the cell relax only along the normal. On the free path they also relax sideways, at right angles to the vector. No atom relaxes along the vector, and the plane keeps its smallest cell, so a lower route may exist. This slip was chosen for its wide gap and short vector, and needn't be one that the crystal uses. Where the plane has unlike gaps between its layers of atoms, the curve is for one of them, which the structure shows.", "method": "r²SCAN, with plane waves and PAW, in a leaning periodic cell of 66 atoms with no vacuum, and one slip plane in its 23 Å. The learned potential PET-MAD mapped 187 shifts, up to 1.7 Å to either side of the straight path. Its lowest route gave the free path's starts. The plane waves faded out smoothly about a cutoff of 360 eV, with Gaussian smearing of 0.2 eV, and energies are taken to zero width. It was relaxed on 7×4×1 k-points, and its energy is on 12×7×2 (generalised). The DFT code's search for lower electronic states ran on each final structure, on the coarser mesh, and included magnetic ones. PBEsol, RPBE and LDA repeated the highest points as single points on r²SCAN's structures, at 330, 330 and 330 eV. The structures were scaled by 0.996 for PBEsol, 1.011 for RPBE and 0.989 for LDA, which brings the pure host to that functional's own volume. There is no spin–orbit coupling, and no vibration or temperature. Neighbours are listed out to 3.07 Å, or to 1.22 times the nearest one's distance if that is more.", "known_errors": "The energy of slip hasn't been checked against measurements. Cells half as long again moved six curves' tops by 0.3% on average. A search on a wider grid, with about four times the points, found no lower unbroken path for any of 20 curves drawn at random.", "geometry_r2SCAN": {"vector_in_the_printed_cells_ang": [-4.885, 0.0, 0.0], "its_length_ang": 4.885, "gap_between_the_atomic_planes_ang": 2.084}, "straight_path": {"highest_energy_mJ_per_m2": {"r2SCAN": 2214, "PBEsol": 2196, "RPBE": 1951, "LDA": 2250}, "agreement": "The methods agree on the sign. They span 299, or 14% of their mean size.", "its_share_of_the_vector": 0.31, "steepest_slope_r2SCAN_GPa": 21.6, "curve_r2SCAN": {"share_of_the_vector": [0.062, 0.125, 0.188, 0.25, 0.312, 0.375, 0.438, 0.5, 0.562, 0.625, 0.688, 0.75, 0.812, 0.875, 0.938], "energy_mJ_per_m2": [259, 853, 1496, 2014, 2214, 1976, 1482, 997, 910, 1215, 1541, 1665, 1397, 832, 259], "restoring_stress_GPa": [15.65, 21.44, 19.64, 12.74, -0.9, -13.09, -17.99, -11.57, 5.85, 12.09, 8.25, -1.82, -14.93, -20.19, -15.53], "expansion_along_the_normal_ang": [0.05, 0.14, 0.23, 0.3, 0.3, 0.2, 0.04, -0.12, -0.13, 0.0, 0.1, 0.16, 0.14, 0.07, 0.01], "shortest_distance_across_the_plane_ang": ["Si–Si 2.44", "Si–Si 2.44", "Si–Si 2.49", "Si–Si 2.53", "Si–Si 2.53", "Si–Si 2.45", "Si–Si 2.40", "Si–Si 2.43", "Si–Si 2.57", "Si–Ti 2.56", "Ti–Si 2.55", "Ti–Si 2.56", "Ti–Si 2.56", "Si–Ti 2.57", "Ti–Si 2.62"]}, "at_the_highest_point_r2SCAN": {"on_the_coarser_mesh_mJ_per_m2": 2233, "nearest_inequivalent_atoms": [{"element": "Si", "height_ang": -3.26, "neighbours_ang": "2 Si at 2.519, 1 Ti at 2.545, 1 Ti at 2.559, 1 Si at 2.673, 1 Ti at 2.737, 1 Ti at 2.749, 1 Si at 2.773, 1 Ti at 2.777, 1 Si at 2.796", "bader_charge_e": -0.62}, {"element": "Ti", "height_ang": -3.25, "neighbours_ang": "1 Si at 2.494, 2 Si at 2.547, 1 Si at 2.555, 1 Si at 2.688, 1 Si at 2.714, 1 Si at 2.746, 1 Si at 2.751, 2 Si at 2.777", "bader_charge_e": 1.23}, {"element": "Si", "height_ang": -1.23, "neighbours_ang": "1 Ti at 2.493, 2 Si at 2.519, 1 Ti at 2.549, 1 Si at 2.674, 1 Ti at 2.688, 1 Si at 2.750, 1 Ti at 2.778", "bader_charge_e": -0.64}, {"element": "Si", "height_ang": -1.2, "neighbours_ang": "1 Si at 2.504, 1 Si at 2.525, 2 Ti at 2.547, 1 Si at 2.674, 1 Ti at 2.714, 1 Si at 2.773, 1 Ti at 2.778", "bader_charge_e": -0.63}, {"element": "Ti", "height_ang": -1.16, "neighbours_ang": "3 Si at 2.548, 1 Si at 2.558, 2 Si at 2.751, 2 Si at 2.778", "bader_charge_e": 1.23}, {"element": "Si", "height_ang": 1.27, "neighbours_ang": "1 Ti at 2.494, 2 Si at 2.519, 1 Ti at 2.547, 1 Si at 2.674, 1 Ti at 2.690, 1 Si at 2.752, 1 Ti at 2.778", "bader_charge_e": -0.64}], "cell_ang": [[4.885, 0.0, 0.0], [0.0, 8.228, 0.0], [0.276, -4.114, 23.222]], "atoms_ang": ["Ti 3.717 4.114 0.949", "Ti 1.274 2.057 0.950", "Si 3.717 6.891 0.951", "Si 3.717 1.337 0.950", "Si 1.274 7.508 0.951", "Si 1.274 4.834 0.949", "Ti 2.548 0.000 3.034", "Ti 0.106 6.171 3.034", "Si 2.548 2.777 3.033", "Si 2.548 5.451 3.033", "Si 0.106 3.394 3.033", "Si 0.106 0.720 3.032", "Ti 1.380 4.114 5.116", "Ti 3.823 2.057 5.117", "Si 1.380 6.891 5.113", "Si 1.380 1.337 5.107", "Si 3.823 -0.720 5.113", "Si 3.823 4.834 5.106", "Ti 0.211 0.000 7.208", "Ti 2.654 6.171 7.207", "Si 0.211 2.777 7.199", "Si 0.211 5.451 7.195", "Si 2.654 3.394 7.200", "Si 2.654 0.720 7.194", "Ti 3.928 4.114 9.298", "Ti 1.486 2.057 9.298", "Si 3.928 -1.337 9.226", "Si 3.928 1.337 9.260", "Si 1.486 -0.720 9.228", "Si 1.486 4.834 9.260", "Ti 1.233 0.000 11.658", "Ti 3.676 -2.057 11.658", "Si 1.233 2.777 11.729", "Si 1.233 5.451 11.697", "Si 3.676 3.394 11.731", "Si 3.676 0.720 11.696", "Ti 4.950 4.114 13.749", "Ti 2.507 2.057 13.748", "Si 4.950 -1.337 13.756", "Si 4.950 1.337 13.762", "Si 2.507 -0.720 13.757", "Si 2.507 4.834 13.762", "Ti 3.781 0.000 15.840", "Ti 1.339 -2.057 15.840", "Si 3.781 2.777 15.843", "Si 3.781 -2.777 15.850", "Si 1.339 3.394 15.843", "Si 1.339 0.720 15.849", "Ti 2.613 4.114 17.923", "Ti 5.056 2.057 17.923", "Si 2.613 -1.337 17.923", "Si 2.613 1.337 17.925", "Si 5.056 -0.720 17.923", "Si 5.056 4.834 17.924", "Ti 1.444 0.000 20.007", "Ti 3.887 -2.057 20.007", "Si 1.444 2.777 20.005", "Si 1.444 -2.777 20.007", "Si 3.887 3.394 20.005", "Si 3.887 0.720 20.007", "Ti 0.276 4.114 22.090", "Ti 2.719 2.057 22.089", "Si 0.276 -1.337 22.089", "Si 0.276 1.337 22.090", "Si 2.719 -0.720 22.089", "Si 2.719 -3.394 22.089"]}}, "free_path": "It leapt 1.8 Å sideways between two points, past a ridge that wasn't calculated, so it gives no barrier.", "perfect_crystal_r2SCAN": {"space_group": "Fddd (70)", "unstrained_cell_to_which_the_indices_refer": {"a_ang": 8.228, "b_ang": 4.778, "c_ang": 8.523, "alpha": 90.0, "beta": 90.0, "gamma": 90.0}, "bulk_modulus_at_fixed_shape_and_sites_GPa": 151, "atoms": [{"element": "Ti", "neighbours_ang": "4 Si at 2.547, 4 Si at 2.738, 2 Si at 2.777", "bader_charge_e": 1.25}, {"element": "Si", "neighbours_ang": "2 Si at 2.519, 2 Ti at 2.547, 1 Si at 2.673, 2 Ti at 2.738, 1 Ti at 2.777, 2 Si at 2.790", "bader_charge_e": -0.62}]}, "run_times": ["r²SCAN relaxation of the perfect crystal, in the DFT code (6 atoms): 77 s on 8 vCPUs (AMD EPYC).", "a search of paths of slip on the learned potential PET-MAD (36 atoms): 58 s on 16 vCPUs (AMD EPYC).", "r²SCAN single points of the perfect crystal, in the DFT code (66 atoms): 372 s on 8 vCPUs (AMD EPYC).", "r²SCAN relaxations and single points along a slip, in the DFT code, 32 runs (66 atoms): 220 to 983 s each on 16 vCPUs (AMD EPYC).", "PBEsol search for the perfect crystal's volume, in the DFT code (6 atoms): 32 s on 8 vCPUs (AMD EPYC).", "PBEsol single points on r²SCAN's structures, in the DFT code (66 atoms): 264 s on 16 vCPUs (AMD EPYC).", "RPBE search for the perfect crystal's volume, in the DFT code (6 atoms): 28 s on 8 vCPUs (AMD EPYC).", "RPBE single points on r²SCAN's structures, in the DFT code (66 atoms): 274 s on 16 vCPUs (AMD EPYC).", "LDA search for the perfect crystal's volume, in the DFT code (6 atoms): 19 s on 8 vCPUs (AMD EPYC).", "LDA single points on r²SCAN's structures, in the DFT code (66 atoms): 239 s on 16 vCPUs (AMD EPYC)."]}